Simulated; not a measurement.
{"formula": "Sr2As6O11", "space_group": "P1", "property": "surface energy and band edges", "of": {"face": "(1 0 1)", "terminations": ["O, with O at 0.23 Å, O at 0.43 Å and As at 0.60 Å beneath it as cut", "O, with O at 0.23 Å and Sr at 0.50 Å beneath it as cut"]}, "method": {"name": "r²SCAN on a slab", "program": "dft"}, "notes": ["The cut parts a slightly buckled plane of atoms, and a face that ends in the whole plane can have very different values.", "The cut breaks 7.5 Sr–O (2.53 to 2.84 Å) and 3.0 As–O (1.80 to 1.90 Å) bonds per nm², for the two new faces together.", "The slab's two sides differ, so its energy and stress are their means, and any pair of numbers is in the order of the terminations.", "The slab is bare and stoichiometric. A learned potential (PET-OMat) chose its cut.", "The remaining notes are on the crystal's structure and ground state.", "The gap in r²SCAN is typically 20 to 30% too narrow, by our tests."], "caution": "Some of these results are doubtful; see the notes after them.", "values": {"mean_surface_energy_J_per_m2": null, "ionisation_energy_eV": null, "electron_affinity_eV": null}, "structure": {"cell": {"a": 5.206, "b": 6.895, "c": 8.998, "alpha": 70.06, "beta": 84.93, "gamma": 82.23}, "sites": [["Sr", "1a", 0, 0, 0], ["Sr", "1a", 0.4536, 0.6241, 0.8458], ["As", "1a", 0.0386, 0.9151, 0.5452], ["As", "1a", 0.4752, 0.7053, 0.3458], ["As", "1a", 0.4963, 0.1886, 0.2569], ["As", "1a", 0.5069, 0.1588, 0.7162], ["As", "1a", 0.9704, 0.4447, 0.1708], ["As", "1a", 0.979, 0.4305, 0.6253], ["O", "1a", 0.0127, 0.6357, 0.9973], ["O", "1a", 0.1131, 0.9737, 0.7042], ["O", "1a", 0.2036, 0.7481, 0.2474], ["O", "1a", 0.2275, 0.2472, 0.1308], ["O", "1a", 0.233, 0.3357, 0.7656], ["O", "1a", 0.3563, 0.773, 0.5235], ["O", "1a", 0.5166, 0.9645, 0.893], ["O", "1a", 0.6258, 0.9482, 0.2361], ["O", "1a", 0.7089, 0.3353, 0.1018], ["O", "1a", 0.7331, 0.3168, 0.7689], ["O", "1a", 0.8899, 0.6741, 0.6577]], "relaxed_in": "r²SCAN", "starting_structure": "a guess, made by putting other elements into another crystal's structure, and relaxing or resizing it with learned potentials", "slab": {"atoms": 95, "thickness_A": 22.5, "surface_cell": {"a": 6.9, "b": 9.99, "gamma": 76.3}}}, "ground_state": {"method": "r²SCAN", "program": "dft", "energy_above_hull_meV_per_atom": 5, "magnetic_order": "none"}, "notes_on_the_results": {"notes": ["As cut, the slab has an electric field inside, from a polar cut or from charge that passes between its sides, and it wasn't relaxed. Another termination of this face needn't have one. Such a field tilts a slab's levels, and makes its energy depend on its thickness. So its figures are unreliable, and none is given as a value."], "on_the_method": {"known_error": "None applies, since it gives no value."}}, "run_times": {"this_property": ["The learned potential PET-OMat, first guess at the structure, which DFT may not use (19 atoms): 17 s on 4 vCPUs (AMD EPYC).", "The learned potential PET-OMat, screening and relaxations of candidate slabs, 5 runs (at most 128 atoms): from 3.8 min (1 face) to 16 min (15 faces) on 16 vCPUs (AMD EPYC), summing to 32 min.", "r²SCAN single point, 20 runs: from 15 s (19 atoms, 54 k-points) to 14 min (114 atoms, 44 k-points, cell with vacuum) on 16 vCPUs, summing to 64 min.", "r²SCAN single point, 3 runs (19 atoms): from 20 s (45 k-points) to 34 s (48 k-points) on 4 vCPUs (Intel Xeon), summing to 84 s.", "r²SCAN relaxation in a fixed cell, 5 runs (cell with vacuum): from 81 s (57 atoms, 6 k-points, 8 steps) to 7.8 min (114 atoms, 21 k-points, 5 steps) on 16 vCPUs, summing to 23 min.", "r²SCAN single point with band energies, 2 runs (cell with vacuum): 3.2 min (76 atoms, 9 k-points, bands at 20 k-points) and 12 min (114 atoms, 44 k-points, bands at 22 k-points) on 16 vCPUs.", "r²SCAN single point with band energies, 2 runs (19 atoms, bands at 1 k-point): 16 s (18 k-points) and 19 s (24 k-points) on 4 vCPUs (Intel Xeon).", "HSE06 single point with band energies (19 atoms, 18 k-points, bands at 2 k-points): 31 s on 16 vCPUs (Intel Xeon).", "Together these used 36 vCPU-hours.", "These runs were for 5 cuts of its faces together."]}}